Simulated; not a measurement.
{"material": "Fddd BaAu₂P₄(001) on Pm-3m LaAlO₃(110)", "family": "junctions of semiconductors and insulators", "design": {"substrate": "LaAlO3 Pm-3m", "film": "BaAu2P4", "fit": 1}, "method": "One abrupt interface between two stoichiometric slabs in vacuum, at 0 K, with the film strained to the substrate. Indices are on the axes of each space group's standard setting. Each crystal was relaxed beforehand in r²SCAN+rVV10 in VASP. The learned potential PET-MAD ranked its faces and endings, and with D3 chose the arrangement, and but for magnetic metals and some other magnets set the film's thinning and inner displacements and each slab's far face, which DFT holds as they are. r²SCAN+rVV10 in our DFT code (PAW, 480 eV, dipole correction) relaxed up to 6 Å on each side of the interface, and the same atoms of each slab alone, for up to three pairs of endings. The values are those of the pair with the highest work of separation less the cost of its two cuts, which is the potential's less what the bare slabs gain in DFT. A further search with PET-MAD and D3 then tried BaAu₂P₄(001) with another cut, which needs a doubled cell. Its best pair of endings was relaxed in the same way, with its next if that was within 0.5 J/m², unless the potential put them over 1.5 J/m² behind the first search's best. They're ranked against single points of the first search's leading pair on that build, whose relaxed bare substrate they use where they share it. In that ranking the cuts' costs are from the bare slabs' DFT energies, with the potential's allowance for one face of a slab having relaxed more than the other. Any lead of under 0.4 J/m² then counts as a tie. Band edges are those of the unstrained bulk crystals in HSE06, plus any spin–orbit shift, lined up by the atoms' potentials in each slab's middle, and followed to the interface along any field there. The spin–orbit shifts of LaAlO₃ and BaAu₂P₄ are from r²SCAN in VASP.", "check_against_measurements": {"summary": "The valence offsets were compared with published measurements on 103 pairs, whatever face was measured, and the conduction offsets on 40, many of them derived from measured gaps. They were 0.91 and 0.93 eV off (root mean square). Half of the valence offsets were within 0.38 eV, but 19 missed by over 1 eV, and the worst by 3.9 eV. Sorted afterwards, those with a face that is said to be made neutral by a partly filled plane, or with a warning of a field, did no better than predicting no change, and those with a gap of over 6 eV were about 1.2 eV off. The work and the dipole are unchecked. About a fifth of the library was added after this comparison: most of its magnets, ordered alloys and semimetals, every crystal of over 24 atoms, and those with Pr, Nd or a noble gas.", "properties": {"valence offset": {"bar": "missed, with a mean error in a change of 0.92 eV, against a bar of 0.35 and 1.76 for predicting no change", "least_change_taken_as_resolved": "0.95 eV"}, "conduction offset": {"bar": "missed, with a mean error in a change of 0.70 eV, against a bar of 0.35 and 1.42 for predicting no change", "least_change_taken_as_resolved": "0.95 eV"}}}, "known_limit": "Our DFT code often warns that a k-mesh, which is shifted off Γ, lacks the crystal's symmetry. For 107 bulk crystals with that warning, the HSE06 gaps were within 0.1 eV of VASP's. Its effect on the slabs is untested.", "warnings": ["Nothing tests how far the two crystals would react in time, or whether this interface could be grown. Other faces, endings or oxygen contents can give very different values."], "caution": "Some of these results are doubtful; see the notes after them.", "substrate": {"formula": "LaAlO3", "space_group": "Pm-3m", "lattice_lengths_A": [3.775, 3.775, 3.775], "face": "(110)", "cells_in_the_ending": 1, "outer_planes_before_relaxing": "O, LaAlO at 1.3 Å, O₂ at 2.7 Å (the cut goes through a plane of O₂, and leaves it partly filled, with O)", "on_the_relaxed_bare_face": "each element's outermost atom lies at a depth of 0.0 Å for O, 0.9 Å for La and 1.1 Å for Al", "hse06_gap_eV": 4.87, "r2scan_rvv10_gap_without_spin_orbit_coupling_eV": 3.99, "spin_orbit_coupling_included": true, "bare_ionisation_energy_eV": 7.37, "bare_electron_affinity_eV": 2.5}, "film": {"formula": "BaAu2P4", "space_group": "Fddd", "lattice_lengths_A": [6.518, 8.895, 21.862], "face": "(001)", "cells_in_the_ending": 2, "outer_planes_before_relaxing": "Ba, Au₂P₄ at 1.8 Å", "on_the_relaxed_bare_face": "each element's outermost atom lies at a depth of 0.0 Å for Ba, 0.9 Å for P and 1.1 Å for Au", "note": "The lattice lengths are the unstrained crystal's, and the bare levels the strained film's.", "hse06_gap_eV": 0.75, "r2scan_rvv10_gap_without_spin_orbit_coupling_eV": 0.48, "spin_orbit_coupling_included": true, "bare_ionisation_energy_eV": 3.02, "bare_electron_affinity_eV": 2.27}, "fit": "2 cells of BaAu₂P₄(001) on 3 of LaAlO₃(110), with [100] along [1-11], in 60.5 Å² and 175 atoms; the film is strained by +4.0% and +0.3% in the plane and −1.8% along its normal", "values": {"valence_offset_eV": 3.01, "conduction_offset_eV": -1.1, "work_of_separation_J_per_m2": null, "shortest_distance_across_A": 2.57, "interface_dipole_eV": null, "alignment": "straddling (type I), with the lower conduction edge in BaAu₂P₄ and the higher valence edge in BaAu₂P₄"}, "standard_errors": {"work_of_separation_J_per_m2": null, "valence_offset_eV": 0.08, "conduction_offset_eV": 0.08, "interface_dipole_eV": null, "shortest_distance_across_A": 0.45}, "definitions": {"valence_offset_eV": "The film's valence edge less the substrate's.", "conduction_offset_eV": "The film's conduction edge less the substrate's.", "work_of_separation_J_per_m2": "The energy to part the interface into two relaxed slabs, with the film still strained.", "shortest_distance_across_A": "The shortest distance between an atom of the substrate and one of the film.", "interface_dipole_eV": "How far joining raises the film's levels against the substrate's, from where a common vacuum level puts them.", "standard_errors": "Rough allowances for tied endings, a field in a slab, charge in r²SCAN's bands or a semimetal's gap on the k-mesh. They aren't statistical, and leave out the method's own error."}, "search": ["LaAlO₃ ends, before relaxing and in one cell of its face, in O, LaAlO at 1.3 Å, O₂ at 2.7 Å (the cut goes through a plane of O₂, and leaves it partly filled, with O)", "BaAu₂P₄(001) is made neutral by a partly filled outer plane, and ends, before relaxing and in 2 cells of its face, in Ba, Au₂P₄ at 1.8 Å"], "other_endings": null, "bonding": "shortest distance across 2.57 Å (Ba–O, the film's atom first); contacts within 1.17 times their covalent radii and 0.7 Å of both atoms' shortest: Ba–O 5.0 per nm² at 2.57–2.75 Å, P–La 5.0 per nm² at 3.22–3.53 Å, Au–La 1.7 per nm² at 3.74 Å", "structure": {"cell_A": [[3.775, 5.338, 0.0], [-7.55, 5.338, 0.0], [0.0, 0.0, 60.48]], "symbols": "O La Al O O O La Al O O O La Al O O O La Al O O O La Al O O O La Al O O O La Al O O O La Al O O O La Al O O O La Al O O O La Al O O O La Al O O O La Al O O O La Al O O O La Al O O O La Al O O O La Al O O O La Al O O O La Al O O O La Al O O O La Al O O Ba P P P P Au Au Au Au P P P P Ba Ba P P P P Au Au Au Au P P P P Ba Ba P P P P Au Au Au Au P P P P Ba Ba P P P P Au Au Au Au P P P P Ba Ba P P P P Au Au Au Au P P P P Ba", "substrate_atoms": 105, "positions_from_the_learned_potential_A": [[-5.66, 4.32, 7.78], [-3.77, 10.61, 8.75], [-1.89, 8.16, 8.86], [-3.77, 7.87, 8.68], [-1.89, 6.62, 9.99], [-1.89, 9.23, 10.31], [-3.78, 7.99, 11.49], [-5.66, 5.34, 11.47], [0.0, 0.02, 11.47], [-5.66, 4.06, 12.88], [-1.89, 6.72, 12.76], [-3.77, 5.34, 14.14], [-1.89, 8.01, 14.14], [-3.77, 8.01, 14.14], [-1.89, 6.67, 15.48], [-5.66, 4.0, 15.48], [-3.77, 8.01, 16.81], [-1.89, 5.34, 16.81], [-3.77, 5.34, 16.81], [-1.89, 9.34, 18.15], [-1.89, 6.67, 18.15], [-3.77, 5.34, 19.48], [-1.89, 8.01, 19.48], [-3.77, 8.01, 19.48], [-1.87, 6.72, 20.87], [-5.66, 4.07, 20.75], [-3.78, 8.05, 22.09], [-1.87, 5.33, 22.15], [-3.77, 5.43, 22.16], [-1.77, 9.21, 23.29], [-1.83, 6.56, 23.66], [-3.76, 5.38, 24.69], [-1.86, 8.11, 24.69], [-3.74, 7.9, 24.82], [-5.57, 4.18, 25.84], [1.89, 4.32, 7.78], [0.0, 5.28, 8.75], [1.89, 2.82, 8.86], [0.0, 2.53, 8.68], [-5.66, 6.62, 9.99], [1.89, 3.9, 10.31], [-0.0, 2.65, 11.49], [1.89, 5.34, 11.47], [0.0, 5.36, 11.47], [1.89, 4.06, 12.88], [-5.66, 6.72, 12.76], [0.0, 0.0, 14.14], [1.89, 2.67, 14.14], [0.0, 2.67, 14.14], [-5.66, 6.67, 15.48], [1.89, 4.0, 15.48], [0.0, 2.67, 16.81], [-5.66, 5.34, 16.81], [0.0, 0.0, 16.81], [1.89, 4.0, 18.15], [-5.66, 6.67, 18.15], [0.0, 0.0, 19.48], [-5.66, 8.01, 19.48], [0.0, 2.67, 19.48], [-5.67, 6.73, 20.9], [1.9, 4.06, 20.76], [-0.01, 2.64, 22.14], [-5.68, 5.34, 22.16], [-3.77, 10.66, 22.17], [1.86, 3.85, 23.31], [-5.71, 6.55, 23.73], [-3.78, 10.65, 25.19], [1.89, 2.79, 24.74], [-0.03, 2.59, 24.9], [1.91, 4.18, 25.9], [-1.89, 4.32, 7.78], [-3.77, 5.28, 8.75], [-1.89, 2.82, 8.86], [0.0, 7.87, 8.68], [1.89, 6.62, 9.99], [-1.89, 3.9, 10.31], [-0.0, 7.99, 11.49], [-1.89, 5.34, 11.47], [-3.77, 5.36, 11.47], [-1.89, 4.06, 12.88], [-1.89, 1.38, 12.76], [0.0, 5.34, 14.14], [-1.89, 2.67, 14.14], [-3.77, 2.67, 14.14], [-1.89, 1.33, 15.48], [-1.89, 4.0, 15.48], [-0.0, 8.01, 16.81], [1.89, 5.34, 16.81], [0.0, 5.34, 16.81], [-1.89, 4.0, 18.15], [-1.89, 1.33, 18.15], [0.0, 5.34, 19.48], [-1.89, 2.67, 19.48], [-0.0, 8.01, 19.48], [-1.88, 1.38, 20.89], [-1.91, 4.06, 20.76], [0.01, 7.96, 22.08], [1.89, 5.32, 22.2], [-0.0, 5.33, 22.15], [-1.97, 3.87, 23.33], [1.88, 6.53, 23.71], [0.01, 5.23, 25.09], [-1.91, 2.76, 24.75], [0.0, 7.75, 25.06], [-2.0, 4.21, 25.88], [-3.01, 8.97, 52.7], [-5.96, 6.58, 51.7], [-3.84, 6.03, 51.7], [-0.26, 6.69, 51.83], [1.78, 5.92, 51.82], [1.49, 3.59, 51.58], [-3.74, 3.68, 51.58], [-1.13, 3.64, 50.1], [-3.01, 8.98, 49.61], [-6.74, 6.01, 49.7], [-3.07, 6.61, 49.7], [-0.97, 5.99, 49.85], [-1.29, 1.29, 49.85], [1.56, 3.67, 48.09], [-3.82, 3.6, 48.08], [-2.71, 7.2, 46.42], [-7.09, 5.41, 46.42], [-0.82, 1.86, 46.42], [-1.43, 5.41, 46.42], [0.76, 6.31, 46.26], [-4.9, 6.31, 46.26], [1.71, 3.64, 44.57], [-3.95, 3.64, 44.57], [-2.37, 8.08, 44.41], [-3.65, 9.87, 44.41], [-0.48, 2.74, 44.41], [-1.76, 4.53, 44.41], [0.76, 6.31, 42.73], [-4.9, 6.31, 42.73], [-4.07, 9.28, 41.05], [-1.95, 8.67, 41.05], [-2.18, 3.94, 41.05], [-0.06, 3.33, 41.05], [-0.18, 0.97, 40.89], [-2.07, 6.31, 40.89], [0.76, 6.31, 39.21], [-4.9, 6.31, 39.21], [-4.78, 8.67, 39.04], [-5.01, 3.94, 39.04], [-2.9, 3.33, 39.04], [0.65, 3.94, 39.04], [-0.18, 0.97, 37.36], [-2.07, 6.31, 37.36], [-4.59, 4.53, 35.68], [-5.2, 8.08, 35.69], [1.07, 4.53, 35.68], [-3.31, 2.74, 35.69], [-1.12, 3.64, 35.52], [-3.01, 8.98, 35.52], [-0.18, 0.97, 33.84], [-2.07, 6.31, 33.84], [-4.26, 5.41, 33.67], [-5.54, 7.2, 33.68], [1.4, 5.41, 33.67], [0.13, 7.2, 33.68], [-0.95, 3.58, 31.98], [-3.22, 9.02, 31.97], [-6.01, 6.61, 30.24], [-3.9, 6.0, 30.37], [-0.27, 6.58, 30.43], [1.84, 5.99, 30.22], [1.7, 3.63, 29.96], [-3.99, 3.63, 30.64], [-0.84, 3.64, 28.53], [-3.27, 8.87, 28.45], [-6.75, 5.87, 28.29], [-3.16, 6.53, 28.33], [-1.03, 5.95, 28.45], [-1.2, 1.35, 28.24], [-3.86, 3.44, 27.59]], "relaxed_positions_A": [[-5.66, 4.32, 7.78], [-3.77, 10.61, 8.75], [-1.89, 8.16, 8.86], [-3.77, 7.87, 8.68], [-1.89, 6.62, 9.99], [-1.89, 9.23, 10.31], [-3.78, 7.99, 11.49], [-5.66, 5.34, 11.47], [0.0, 0.02, 11.47], [-5.66, 4.06, 12.88], [-1.89, 6.72, 12.76], [-3.77, 5.34, 14.14], [-1.89, 8.01, 14.14], [-3.77, 8.01, 14.14], [-1.89, 6.67, 15.48], [-5.66, 4.0, 15.48], [-3.77, 8.01, 16.81], [-1.89, 5.34, 16.81], [-3.77, 5.34, 16.81], [-1.89, 9.34, 18.15], [-1.89, 6.67, 18.15], [-3.77, 5.34, 19.48], [-1.89, 8.01, 19.48], [-3.77, 8.01, 19.48], [-1.88, 6.73, 20.88], [-5.65, 4.08, 20.74], [-3.78, 8.06, 22.1], [-1.87, 5.33, 22.16], [-3.78, 5.44, 22.17], [-1.77, 9.2, 23.28], [-1.82, 6.56, 23.67], [-3.76, 5.39, 24.7], [-1.86, 8.13, 24.7], [-3.74, 7.9, 24.81], [-5.58, 4.21, 25.83], [1.89, 4.32, 7.78], [0.0, 5.28, 8.75], [1.89, 2.82, 8.86], [0.0, 2.53, 8.68], [-5.66, 6.62, 9.99], [1.89, 3.9, 10.31], [-0.0, 2.65, 11.49], [1.89, 5.34, 11.47], [0.0, 5.36, 11.47], [1.89, 4.06, 12.88], [-5.66, 6.72, 12.76], [0.0, 0.0, 14.14], [1.89, 2.67, 14.14], [0.0, 2.67, 14.14], [-5.66, 6.67, 15.48], [1.89, 4.0, 15.48], [0.0, 2.67, 16.81], [-5.66, 5.34, 16.81], [0.0, 0.0, 16.81], [1.89, 4.0, 18.15], [-5.66, 6.67, 18.15], [0.0, 0.0, 19.48], [-5.66, 8.01, 19.48], [0.0, 2.67, 19.48], [-5.68, 6.74, 20.91], [1.91, 4.07, 20.75], [-0.01, 2.64, 22.17], [-5.68, 5.34, 22.17], [-3.77, 10.67, 22.16], [1.87, 3.83, 23.3], [-5.72, 6.55, 23.74], [-3.77, 10.67, 25.25], [1.88, 2.8, 24.75], [-0.04, 2.61, 24.9], [1.91, 4.18, 25.91], [-1.89, 4.32, 7.78], [-3.77, 5.28, 8.75], [-1.89, 2.82, 8.86], [0.0, 7.87, 8.68], [1.89, 6.62, 9.99], [-1.89, 3.9, 10.31], [-0.0, 7.99, 11.49], [-1.89, 5.34, 11.47], [-3.77, 5.36, 11.47], [-1.89, 4.06, 12.88], [-1.89, 1.38, 12.76], [0.0, 5.34, 14.14], [-1.89, 2.67, 14.14], [-3.77, 2.67, 14.14], [-1.89, 1.33, 15.48], [-1.89, 4.0, 15.48], [0.0, 8.01, 16.81], [1.89, 5.34, 16.81], [0.0, 5.34, 16.81], [-1.89, 4.0, 18.15], [-1.89, 1.33, 18.15], [0.0, 5.34, 19.48], [-1.89, 2.67, 19.48], [0.0, 8.01, 19.48], [-1.88, 1.39, 20.9], [-1.92, 4.07, 20.75], [0.01, 7.93, 22.1], [1.89, 5.32, 22.22], [-0.0, 5.33, 22.13], [-1.99, 3.86, 23.32], [1.88, 6.54, 23.72], [0.0, 5.26, 25.2], [-1.91, 2.78, 24.75], [-0.0, 7.77, 25.07], [-2.0, 4.23, 25.87], [-3.01, 8.98, 52.75], [-5.96, 6.59, 51.76], [-3.84, 6.03, 51.76], [-0.26, 6.7, 51.89], [1.78, 5.92, 51.88], [1.49, 3.6, 51.64], [-3.74, 3.68, 51.64], [-1.12, 3.64, 50.16], [-3.01, 8.98, 49.67], [-6.74, 6.01, 49.76], [-3.07, 6.61, 49.76], [-0.96, 6.0, 49.91], [-1.29, 1.29, 49.91], [1.56, 3.68, 48.14], [-3.82, 3.6, 48.14], [-2.71, 7.21, 46.48], [-7.09, 5.42, 46.48], [-0.82, 1.87, 46.48], [-1.43, 5.42, 46.48], [0.77, 6.31, 46.32], [-4.9, 6.31, 46.32], [1.71, 3.64, 44.63], [-3.95, 3.64, 44.63], [-2.37, 8.09, 44.47], [-3.65, 9.88, 44.47], [-0.48, 2.75, 44.47], [-1.76, 4.54, 44.47], [0.76, 6.31, 42.79], [-4.9, 6.31, 42.79], [-4.07, 9.28, 41.11], [-1.95, 8.68, 41.11], [-2.18, 3.95, 41.11], [-0.06, 3.34, 41.11], [-0.18, 0.97, 40.95], [-2.07, 6.31, 40.95], [0.76, 6.31, 39.26], [-4.9, 6.31, 39.26], [-4.78, 8.68, 39.1], [-5.01, 3.95, 39.1], [-2.89, 3.34, 39.1], [0.65, 3.95, 39.1], [-0.18, 0.97, 37.42], [-2.07, 6.31, 37.42], [-4.59, 4.54, 35.74], [-5.2, 8.08, 35.74], [1.07, 4.54, 35.74], [-3.31, 2.75, 35.74], [-1.12, 3.64, 35.58], [-3.01, 8.98, 35.58], [-0.18, 0.97, 33.9], [-2.07, 6.31, 33.9], [-4.26, 5.42, 33.73], [-5.54, 7.21, 33.73], [1.4, 5.42, 33.73], [0.13, 7.21, 33.73], [-0.94, 3.6, 32.03], [-3.22, 9.02, 32.02], [-6.01, 6.62, 30.31], [-3.89, 6.03, 30.48], [-0.28, 6.61, 30.5], [1.83, 6.01, 30.26], [1.7, 3.64, 30.03], [-3.98, 3.66, 30.66], [-0.86, 3.66, 28.59], [-3.25, 8.92, 28.52], [-6.72, 5.92, 28.31], [-3.17, 6.56, 28.42], [-1.05, 5.99, 28.49], [-1.21, 1.36, 28.27], [-3.87, 3.48, 27.61]], "largest_force_eV_per_A": 0.096}, "notes_on_the_results": {"warnings": ["LaAlO₃'s bare levels, and so the dipole, are those of its partly filled plane, and may be far from a real surface's. So may the line-up, where the crystals hardly bond.", "BaAu₂P₄'s bare levels, and so the dipole, are those of its partly filled plane, and may be far from a real surface's. So may the line-up, where the crystals hardly bond.", "Another arrangement ties with the reported one, so its values could have come first.", "The comparison with measurements was made on an earlier build than this pair's runs, and wasn't repeated on theirs."], "why_null": "Values of work_of_separation_J_per_m2, interface_dipole_eV and other_endings that aren't known to be sound are left out."}, "run_times": ["structure search with the learned potential PET-MAD and D3 (175 atoms): 521 s on 16 vCPUs (AMD EPYC).", "r²SCAN+rVV10 potentials and edges of a bulk crystal in our DFT code, 2 runs (5 to 14 atoms): 4 to 11 s each on 16 vCPUs (AMD EPYC).", "HSE06 band edges of a bulk crystal in our DFT code, 2 runs (5 to 14 atoms): 5 to 13 s each on 16 vCPUs (AMD EPYC).", "r²SCAN+rVV10 relaxation of a slab in our DFT code, 3 runs (70 to 175 atoms): 76 to 676 s each on 16 vCPUs (AMD EPYC, Intel Xeon).", "r²SCAN+rVV10 single point of a slab in our DFT code, 3 runs (70 to 175 atoms): 36 to 204 s each on 16 vCPUs (AMD EPYC, Intel Xeon).", "structure search with the learned potential PET-MAD and D3 (175 atoms): 519 s on 16 vCPUs (AMD EPYC).", "r²SCAN+rVV10 single point of a slab in our DFT code, 2 runs (175 atoms): 147 to 186 s each on 16 vCPUs (AMD EPYC).", "r²SCAN+rVV10 single point of a slab in our DFT code, 3 runs (70 to 105 atoms): 91 to 115 s each on 8 vCPUs (AMD EPYC, Intel Xeon).", "potentials and band edges of a bulk crystal in our DFT code, in r²SCAN+rVV10, 2 runs (5 to 14 atoms): 6 to 10 s each on 16 vCPUs (Intel Xeon).", "r²SCAN+rVV10 relaxation of a slab in our DFT code (175 atoms): 569 s on 32 vCPUs (Intel Xeon).", "r²SCAN+rVV10 relaxation of a slab in our DFT code (70 atoms): 52 s on 16 vCPUs (AMD EPYC).", "energies of bare slabs, with their faces cut and relaxed, in the learned potential PET-MAD with D3 (70 atoms): 33 s on 4 vCPUs (AMD EPYC).", "HSE06 band edges of LaAlO₃, at listed points and over the zone, in our DFT code (5 atoms): 9 s on 16 vCPUs (AMD EPYC).", "HSE06 band edges of BaAu₂P₄, at listed points and over the zone, in our DFT code (14 atoms): 24 s on 16 vCPUs (Intel Xeon)."]}